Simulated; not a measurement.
{"series": "Core-level shifts of the host's atoms around a guest on a site of Ga next to N on a site of As in zinc-blende GaAs", "what_changes": "the guest and the charge, and with them at times the shape or the kind of site", "about": "These values are gathered from the members' own records, and the series may have further members that aren't given here. A pair of members is compared in the methods that have both. The methods disagree on it if two put it in opposite orders, each by more than any stated margin, and it's otherwise too close to tell if one is within that margin. Signs are counted likewise. A percentage is null where the mean size is within the margin. Agreement between methods doesn't show that they're right.", "quantities": [{"quantity": "the Ga 2p shift of the defect's own Ga, or else of the one whose bonds it changes most, or if our count of bonds finds none, of the one within 5.5 Å that has the largest initial-state shift, against its own site in the perfect crystal (or, if it's on none, the mean of the sites), in eV", "methods_and_checks": ["Each is a ΔSCF shift in VASP, with a whole core hole, on r²SCAN's structure in a cell of 216 sites, and is positive for a higher binding energy. A small v is a vacancy. This method missed its lab check: r²SCAN's shifts of hosts' atoms were a mean 56% off those measured for the same bonds at surfaces, at interfaces and in films, mostly too large at charged defects and too small at neutral ones, and its shifts of guests were 89% off. That of Si–H in silicon had the wrong sign, and no metal's line was checked. With one k-point, atoms that should be alike beside a deep defect in silicon can differ in their places and shifts, and the most shifted of them is the one given. This host's narrow gap probably gives it the same error."], "members": [{"member": "Be_Ga–N_As(-1)", "note": "The Ga is on or near a site of its own, 2.1 Å from the nearest part of the defect, and has 1 N at 2.06 Å and 3 As at 2.51 to 2.53 Å.", "r²SCAN": 0.08, "HSE06": 0.1, "PBEsol": 0.05}, {"member": "Cu_Ga–N_As(-2)", "note": "The Ga is on or near a site of its own, 2.0 Å from the nearest part of the defect, and has 1 N at 1.99 Å and 3 As at 2.52 Å.", "r²SCAN": -0.31, "HSE06": -0.3, "PBEsol": -0.3}, {"member": "Mg_Ga–N_As(-1)", "note": "The Ga is on or near a site of its own, 2.0 Å from the nearest part of the defect, and has 1 N at 2.02 Å and 3 As at 2.48 to 2.53 Å.", "r²SCAN": 0.01, "HSE06": 0.02, "PBEsol": -0.01}], "agreement": {"margin": 0.1, "all methods": {"on_each_member's_sign": {"agree": 1, "disagree": 0, "too_close_to_tell": 2}, "on_each_pair's_order": {"agree": 2, "disagree": 0, "too_close_to_tell": 1}}, "HSE06 against r²SCAN": {"on_each_member's_sign": {"agree": 1, "disagree": 0, "too_close_to_tell": 2}, "on_each_pair's_order": {"agree": 2, "disagree": 0, "too_close_to_tell": 1}, "mean_difference": 0.0133, "mean_absolute_difference_as_percent_of_the_mean_size": 10.0, "mean_absolute_difference_in_changes_between_members_as_percent_of_their_mean_size": 2.6}, "PBEsol against r²SCAN": {"on_each_member's_sign": {"agree": 1, "disagree": 0, "too_close_to_tell": 2}, "on_each_pair's_order": {"agree": 2, "disagree": 0, "too_close_to_tell": 1}, "mean_difference": -0.0133, "mean_absolute_difference_as_percent_of_the_mean_size": 15.0, "mean_absolute_difference_in_changes_between_members_as_percent_of_their_mean_size": 10.3}}}]}